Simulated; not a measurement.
{"reaction": "HfCpCl3 + Si(NH2)4 → Hf(NHSi(NH2)3)Cl3 + CpH", "site": "Si(NH2)4 stands for an amino group. The surface is silicon nitride.", "what": "Exchange. It breaks Hf–C and H–N, and makes Hf–N and H–C.", "abbreviations": {"CpH": "cyclopentadiene, C5H6", "Cp": "cyclopentadienyl, C5H5"}, "about": "In area-selective deposition, unwanted growth often starts at a few sites or flaws of the surface that should stay bare. This is one first reaction at such a site, of a precursor, a fragment of one, an inhibitor, a co-reactant or a by-product. The second reactant is a small molecule that stands for one site of a surface, and its other groups only cap the bonds that would go on into the solid. It's free in the gas, so it lacks the solid's stiffness, crowding and neighbouring sites, and a cap that bends round and binds can set a value or a trend. Each molecule is taken as a monomer, though some dimerise, as many of Al's do. The entropies and rates are those of two free molecules, so they don't give a chance of sticking to a surface. The reaction was listed by rule, so the same pair may react faster in another way, and its molecules may never have been made. A complex may be held by a cap, and needn't be the lowest. Formulas show which atoms were joined at the start, and no multiple bonds.", "method": {"program": "PySCF 2.15.1, in Gaussian basis sets with density fitting. Elements beyond Kr have scalar-relativistic core potentials, and lighter ones no relativity.", "search": "The learned potential OrbMol-v2 searched each molecule's shapes, conformers and spins. It sought the path from random guesses with the bonds half made, and by drawing the free molecules together, and followed each saddle down on both sides. Isomers of one complex are taken to interconvert freely.", "structures": "The lowest few forms of each molecule and the lowest path's saddles were relaxed in ωB97X-D3(BJ), in def2-TZVP with def2-SVP on C and H. So were that path's intermediates, and the reactants' complex and the deepest one where the potential binds them by over 34 kJ/mol, in one whole spin. That functional also gave the harmonic vibrations (by finite differences), the dipoles, the Mayer bond orders and the Hirshfeld charges, whose free atoms are spherical, spin-restricted Hartree–Fock ones.", "energies": "Single points on those structures in def2-TZVPD, with no counterpoise correction. ωB97M-V is the main method, and each molecule has the spin that is lowest in it. Open shells are unrestricted, and so is a singlet saddle, pair's complex or molecule with a partly filled d shell, where ωB97X-D3(BJ) finds that lower. Those states were tested for stability only in that functional, from which the others start. The d⁰ molecules of Cr, Ru and Os were tested too, unless a doubt says otherwise, but are taken as open shells only where all four functionals prefer that by 8 kJ/mol or more, since exact exchange favours it. Other singlet molecules are restricted and untested. r²SCAN has no exact exchange, and usually puts barriers too low. Spin–orbit coupling is left out, but for the levels of free O, OH and halogen atoms, which are from separate first-order PBE0 runs in our DFT code.", "CCSD(T)": "On restricted Hartree–Fock orbitals with a frozen core, in def2-TZVPP, plus MP2's change on going to def2-QZVPP. It isn't extrapolated to a complete basis. Transition metals' outer s and p shells, and the d shells of Ga to Br and In to I, are correlated in these valence bases with no counterpoise correction, which overbinds their saddles and complexes (by up to 26 kJ/mol, or 39%, in a few tests in MP2).", "thermal_terms": "Ideal gases at 1 bar, of rigid rotors with unscaled harmonic vibrations, each in one conformer. The entropy of modes under about 100 cm⁻¹ is damped by Grimme's formula. All the methods share these terms.", "rates": "Transition-state theory from the free reactants over each saddle, with Eckart's tunnelling. That is in series with their meeting, as hard spheres 5 Å across, and with the products' parting, by detailed balance with such a meeting (or for a single product, with its falling apart at kT/h). They're forward rates, in the limit of high pressure, with any complex in a steady state. An error of 10 kJ/mol changes one eightfold at 300 °C. The shared entropies' error can be tenfold too, and isn't in the spread."}, "known_errors": ["Against measurements on small molecules, ωB97M-V missed three of our five marks. Its reaction enthalpies are off by 7 kJ/mol on average (8%) in 27 cases with no transition metal, which passed, and by 20 (24%) in 14 with one, which missed. Its 16 rates of abstraction are off threefold on average, which passed. Its 12 other rates are off twentyfold, and their changes between like cases by 106%, which missed. The worst are its only two of transition metals: Ti(NMe2)4 with NH3 is ten million times too slow, for no known reason, and Fe(CO)4 with H2, which changes spin, 20,000 times too fast. Its 20 activation energies are off by 7 kJ/mol (42%), which missed. In that order CCSD(T), which lacks that Ti case, is off by 6%, 16%, elevenfold, eightfold and 21%. Four more cases have no calculated rate. Nearly all the rates are of silanes and germanes, and none is of Mo, W, Ru, Rh or Ir, nor of an exchange between centres, a silylation, an addition to an oxo or a transfer of O.", "In 47 random cases with a rate, most of them small, a separate search from other random starts gave one over ten times higher in 1 (2%), by 300,000 times, and over ten times lower in 2.", "DFT refines only the potential's lowest saddle for a stage, unless that fails. ", "No site's model was checked against a measurement on a surface. So a small difference between two sites may be chance."], "molecules": {"HfCpCl3": {"spin": "singlet", "reacting_bonds": ["Hf–C 2.47 Å, order 0.37; summed over that group's 5 donor atoms, 1.82"], "charges_e": ["Hf +0.56"], "dipole_D": 4.32, "symmetry_number": 1}, "Si(NH2)4": {"spin": "singlet", "reacting_bonds": ["H–N 1.01 Å, order 0.95"], "dipole_D": 0.01, "symmetry_number": 4}, "Hf(NHSi(NH2)3)Cl3": {"spin": "singlet", "reacting_bonds": ["Hf–N 2.04 Å, order 1.06"], "charges_e": ["Hf +0.63"], "dipole_D": 6.93, "symmetry_number": 1}, "CpH": {"spin": "singlet", "reacting_bonds": ["H–C 1.11 Å, order 0.92"], "dipole_D": 0.49, "symmetry_number": 2}}, "reaction_enthalpy_at_298_K_kJ_mol": {"ωB97M-V": 13.7, "PW6B95-D3(BJ)": 20.3, "PBE0-D3(BJ)": 14.9, "r²SCAN-D4": 11.8, "CCSD(T)": 10.9, "range": "9.4 kJ/mol, 66% of their mean size", "signs": "agree"}, "of_which_zero_point_kJ_mol": -2.4, "reaction_entropy_at_298_K_J_mol_K": 3.8, "ωB97M-V_reaction_free_energy_at_1_bar_kJ_mol": {"100 °C": 12.8, "200 °C": 13.2, "300 °C": 13.9, "400 °C": 14.7}, "paths": [{"whole_spin": "singlet", "tries": 200, "path": "The lowest found. A lower one may exist.", "stages": [{"saddle_between": "the reactants' complex and the products' complex, by descents on the potential, whose saddle is like this one", "imaginary_mode_cm-1": "1198i", "enthalpy_over_the_free_reactants_at_298_K_kJ_mol": {"ωB97M-V": 51.5, "PW6B95-D3(BJ)": 51.7, "PBE0-D3(BJ)": 40.5, "r²SCAN-D4": 36.3, "range": "15.4 kJ/mol, 34% of their mean size", "signs": "agree"}, "of_which_zero_point_kJ_mol": -8.1, "entropy_at_298_K_J_mol_K": -199.8, "parting": ["Hf–C 2.63 Å, order 0.35; summed over that group's 5 donor atoms, 0.61", "H–N 1.44 Å, order 0.30"], "forming": ["Hf–N 2.17 Å, order 0.74", "H–C 1.32 Å, order 0.56"], "other_bonds_between_the_two": ["Hf–N 2.38 Å, order 0.46"], "charge_on_the_first_reactants_atoms_e": -0.19, "structure_Å": "Hf 0.00 0.00 0.00; C -1.25 2.47 1.59; H -0.49 2.74 2.33; C -1.07 2.40 0.22; H -0.19 2.75 -0.32; C -2.33 1.99 -0.39; H -2.50 1.89 -1.46; C -3.24 1.78 0.62; H -4.28 1.46 0.49; C -2.57 1.96 1.90; H -3.08 2.12 2.85; Cl 1.81 0.92 1.23; Cl 0.98 -2.18 -0.10; Cl 0.24 0.68 -2.28; N -3.96 -1.49 1.38; H -4.69 -2.14 1.12; H -4.32 -0.62 1.72; Si -2.34 -1.68 0.91; N -1.97 -3.34 1.06; H -2.37 -3.87 1.82; H -1.06 -3.68 0.79; N -1.91 -1.20 -0.75; H -1.66 -1.95 -1.39; H -2.58 -0.59 -1.21; N -1.34 -0.48 1.64; H -2.06 0.75 1.90; H -0.94 -0.67 2.55"}], "lowest_complexes_found": [{"what": "the reactants' complex", "enthalpy_over_the_free_reactants_at_298_K_kJ_mol": {"ωB97M-V": -130.6, "PW6B95-D3(BJ)": -132.5, "PBE0-D3(BJ)": -123.0, "r²SCAN-D4": -115.8, "range": "16.7 kJ/mol, 13% of their mean size", "signs": "agree"}, "entropy_at_298_K_J_mol_K": -204.8, "parting": ["Hf–C 2.50 Å, order 0.38; summed over that group's 5 donor atoms, 1.84", "H–N 1.01 Å, order 0.89"], "forming": ["Hf–N 2.37 Å, order 0.49", "H–C 3.06 Å, order 0.00"], "other_bonds_between_the_two": ["Hf–N 2.37 Å, order 0.43"], "charge_on_the_first_reactants_atoms_e": -0.35}]}], "rates": {"°C": [100, 200, 300, 400], "log10_rate_constant_cm3_per_molecule_and_s": {"ωB97M-V": [-23.7, -22.2, -21.2, -20.4], "PW6B95-D3(BJ)": [-23.7, -22.2, -21.2, -20.4], "PBE0-D3(BJ)": [-22.2, -21.0, -20.2, -19.6], "r²SCAN-D4": [-21.6, -20.5, -19.8, -19.2], "range": [2.1, 1.7, 1.4, 1.2]}, "ωB97M-V_log10_chance_per_collision": [-14.1, -12.7, -11.7, -11.0], "ωB97M-V_limited_at_300_°C_by": "a saddle", "ωB97M-V_tunnelling_factor_at_the_highest_saddle": [2.7, 1.8, 1.5, 1.4]}, "doubts": ["Some of these results are doubtful; see the notes after them."], "notes_on_the_results": {"doubts": ["The pair has a bound form at -131 kJ/mol in ωB97M-V, far under both the free reactants and the products. Unless only a cap holds that, the molecule may stay on the site instead, or react in another way.", "In the product the new group has bent back and binds the metal again (Hf–N 2.37 Å, order 0.41), which lowers its enthalpy and entropy. A surface may not allow that, unless it's by a neighbouring group of the site itself.", "The highest saddle is also held by another of the model's groups (Hf–N 2.38 Å, order 0.46). Unless that is a neighbouring group of the site itself, a surface may not offer it, so the saddle may lie too low."]}, "run_times": ["search over shapes, conformers and spins, with the learned potential OrbMol-v2, 4 runs (11 to 16 atoms): 20 to 55 s each on 4 vCPUs (AMD EPYC, Intel Xeon).", "ωB97X-D3(BJ) relaxations and vibrations, and single points in four functionals, in PySCF, 2 runs (13 to 14 atoms): 249 to 1,043 s each on 8 vCPUs (AMD EPYC).", "ωB97X-D3(BJ) relaxations and vibrations, and single points in four functionals, in PySCF (16 atoms): 1,054 s on 16 vCPUs (AMD EPYC).", "ωB97X-D3(BJ) relaxations and vibrations, and single points in four functionals, in PySCF (11 atoms): 154 s on 4 vCPUs (AMD EPYC).", "search for a reaction's path, with the learned potential OrbMol-v2, 2 runs (27 atoms): 1,210 to 2,037 s each on 16 vCPUs (AMD EPYC).", "ωB97X-D3(BJ) saddle search and vibrations, and single points in four functionals, in PySCF (27 atoms): 3,219 s on 32 vCPUs (Intel Xeon).", "ωB97X-D3(BJ) relaxation of a complex, its vibrations, and single points in four functionals, in PySCF (27 atoms): 2,827 s on 32 vCPUs (AMD EPYC).", "CCSD(T) in a triple-zeta basis, and MP2 in that and a quadruple-zeta one, in PySCF, 2 runs (14 to 16 atoms): 5,145 to 5,719 s each on 32 vCPUs (AMD EPYC, Intel Xeon).", "CCSD(T) in a triple-zeta basis, and MP2 in that and a quadruple-zeta one, in PySCF, 2 runs (11 to 13 atoms): 295 to 657 s each on 8 vCPUs (AMD EPYC)."]}